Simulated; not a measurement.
{"property": "ideal shear strength", "host": "Ag3Sn", "host_structure": "D0a", "load": "shear on (0 1 0) along [0 0 1]", "series": ["Ideal strengths of D0a Ag3Sn", "The ideal strength of D0a crystals in shear on (0 1 0) along [0 0 1]"], "definition": "The crystal's (0 1 0) planes, whose normal is z, are sheared evenly towards [0 0 1], which is x, with its atoms and the other five stresses relaxed. The ideal strength is the first peak of the true stress against the engineering strain, along a path that keeps the cell's periodicity and the symmetry that the load leaves. It is an upper bound for a crystal with no defects, and real ones usually fail far below it.", "method": "r²SCAN, PBEsol and RPBE each relaxed the crystal and followed its own path, in VASP 6.6.1 (a patched build), in a cell of 8 atoms with 648 k-points and Methfessel–Paxton smearing of 0.2 eV. All values are from plane waves to 600 eV and the PAW datasets Ag_sv_GW and Sn_d_GW. Stresses were corrected for the basis's Pulay stress. An optimiser of ours relaxed whatever the load's symmetry leaves free, until what was left should change the stress by about 1% or 0.02 GPa, though a point, even the peak, can be some 6% high where the crystal is about to give way. The highest point was then nudged, within that symmetry, and relaxed again more tightly. A fall of under 2% or 0.12 GPa isn't counted as a peak. The peak is the highest calculated point, so its strain can be off by half a step, and its stress can be about 2% low. The runs had no spin. r²SCAN's path was tested near its highest stress, and further back if it was unstable there. The test took the phonons by finite displacements (Phonopy), at the 2 wavevectors of a supercell of 16 atoms with 128 k-points, and long waves in every direction from the elastic constants under that stress. It misses instabilities at other wavevectors, and any that has healed by that strain. Wavevectors are in the conventional cell's reciprocal vectors. There is no spin–orbit coupling, zero-point motion or temperature.", "known_errors": "On the cases calculated so far, the main method missed its check against published measurements, most of them taken from abstracts or at second hand: a crystal's lowest limit in shear differed from the stress at an indenter's first pop-in by 38% (1.9 GPa) at the median of 22 crystals, and was the higher in 12, and the order was right in 83% of the pairs whose measurements differ by over 30%. In a sample of cases, a finer k-mesh with less smearing moved most peaks by under 1%, but several metals' by up to 7%. Where a curve pauses, the mesh can also decide whether that pause counts as the first peak, and so change the value severalfold. Single points in a second code, our DFT code, on the same structures gave most peak stresses within 2%, and all over 1 GPa within 6%. A metal's first slope is less certain than its peak. ", "peak_stress_GPa": {"r2SCAN": 2.2, "PBEsol": 2.48, "RPBE": 1.68}, "agreement": "The methods span 0.8 GPa, or 38% of their mean size.", "strain_at_the_peak_percent": {"r2SCAN": 10.5, "PBEsol": 11.6, "RPBE": 10.5}, "how_the_path_ends": {"r2SCAN, PBEsol and RPBE": "The stress passes through a smooth peak."}, "earlier_instability": "In r²SCAN no tested phonon or long wave is clearly unstable at a strain of 9.6%, where the stress is 98% of its highest.", "peak_stress_over_modulus_under_this_load_r2SCAN": 0.072, "unstrained_crystal": {"space_group": "Pmmn (59)", "conventional_cell_to_which_the_indices_refer": {"r2SCAN": {"a_ang": 6.041, "b_ang": 4.814, "c_ang": 5.19}, "PBEsol": {"a_ang": 5.95, "b_ang": 4.762, "c_ang": 5.133}, "RPBE": {"a_ang": 6.18, "b_ang": 4.938, "c_ang": 5.313}}, "modulus_under_this_load_from_the_elastic_constants_r2SCAN_GPa": 31, "the_same_from_a_parabola_through_the_path's_first_three_points_r2SCAN_GPa": 32, "structure_r2SCAN": {"cell_ang": [[0.0, 0.0, 4.814], [0.0, 6.041, 0.0], [-5.19, 0.0, 0.0]], "atoms_ang": ["Ag -3.499 0.000 2.407", "Ag -1.691 3.020 0.000", "Ag -4.342 1.514 0.000", "Ag -4.342 4.527 0.000", "Ag -0.848 1.506 2.407", "Ag -0.848 4.534 2.407", "Sn -1.718 0.000 0.000", "Sn -3.472 3.020 2.407"]}}, "path_r2SCAN": {"columns": ["strain_percent", "stress_GPa", "energy_meV_per_atom", "volume_change_percent", "strain_along_z_percent", "the_Ag–Sn_bond_that_stretches_most_ang"], "rows": ["0.0 | 0.0 | 0.0 | 0.0 | 0.0 | 2.994", "1.4 | 0.43 | 0.4 | 0.0 | 0.0 | 3.016", "3.5 | 1.03 | 2.2 | 0.1 | 0.3 | 3.063", "7.0 | 1.82 | 8.2 | 0.2 | 0.8 | 3.144", "8.8 | 2.07 | 12.2 | 0.3 | 1.1 | 3.187", "9.6 | 2.16 | 14.5 | 0.4 | 1.3 | 3.214", "10.5 | 2.2 | 16.7 | 0.5 | 1.5 | 3.244", "12.2 | 2.16 | 21.3 | 0.6 | 1.9 | 3.306", "14.0 | 2.0 | 25.8 | 0.7 | 2.1 | 3.381"]}, "tests_of_stability_r2SCAN": {"columns": ["strain_percent", "lowest_phonon", "stiffness_of_the_softest_long_wave_GPa"], "rows": ["9.6 | 1.57 THz at Γ | 7.3"]}, "path_PBEsol_strain_percent_and_stress_GPa": "0.0 0.0; 1.4 0.47; 3.5 1.13; 7.0 2.0; 8.8 2.28; 9.6 2.39; 10.5 2.47; 11.6 2.48; 12.2 2.46; 13.1 2.42; 14.0 2.31", "path_RPBE_strain_percent_and_stress_GPa": "0.0 0.0; 1.4 0.34; 3.5 0.81; 7.0 1.41; 8.8 1.6; 9.6 1.66; 10.5 1.68; 12.2 1.64; 14.0 1.46", "at_the_highest_stress_r2SCAN": {"space_group": "P2_1/m (11)", "stresses_xx_yy_zz_yz_xz_xy_GPa_tension_positive": [0.0, 0.02, 0.0, 0.0, 2.2, 0.0], "bonds_in_the_cell_with_their_lengths_unstrained_and_here_ang": ["2 Ag–Sn: 2.99 to 3.24", "2 Ag–Ag: 2.94 to 3.16", "4 Ag–Sn: 2.97 to 3.05", "4 Ag–Ag: 2.97 to 3.03", "4 Ag–Sn: 3.02 to 3.02", "2 Ag–Ag: 3.01 to 3.01", "2 Ag–Ag: 3.03 to 3.02", "5 more sets", "4 Ag–Sn: 2.97 to 2.92", "2 Ag–Ag: 2.94 to 2.89", "2 Ag–Sn: 2.99 to 2.89"], "structure": {"cell_ang": [[0.505, 0.0, 4.885], [0.0, 6.037, 0.0], [-5.141, 0.0, 0.0]], "atoms_ang": ["Ag -3.254 0.000 2.424", "Ag -1.634 3.018 0.019", "Ag -4.256 1.512 -0.008", "Ag -4.256 4.525 -0.008", "Ag -0.632 1.506 2.450", "Ag -0.632 4.531 2.450", "Sn -1.657 0.000 0.009", "Sn -3.231 3.018 2.434"]}}, "run_times": ["r²SCAN relaxation of the crystal, in VASP (8 atoms): 1,556 s on 32 vCPUs (AMD EPYC).", "r²SCAN relaxations along the path, in VASP, 5 runs (8 atoms): 1,116 to 2,080 s each on 32 vCPUs (AMD EPYC, Intel Xeon).", "r²SCAN phonons and stiffness of the unstrained crystal, in VASP (32 atoms): 25,484 s on 32 vCPUs (AMD EPYC).", "r²SCAN phonons and stiffness of the strained crystal, in VASP (16 atoms): 12,611 s on 32 vCPUs (AMD EPYC).", "PBEsol relaxation of the crystal, in VASP (8 atoms): 314 s on 32 vCPUs (AMD EPYC).", "PBEsol relaxations along the path, in VASP, 4 runs (8 atoms): 1,101 to 1,432 s each on 32 vCPUs (AMD EPYC, Intel Xeon).", "RPBE relaxation of the crystal, in VASP (8 atoms): 453 s on 32 vCPUs (AMD EPYC).", "RPBE relaxations along the path, in VASP, 3 runs (8 atoms): 1,216 to 1,971 s each on 32 vCPUs (AMD EPYC)."]}